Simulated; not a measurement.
{"formula": "Pu(BH4)3", "space_group": "Fm-3c", "property": "magnetic ordering temperature, exchange couplings and magnons", "method": {"name": "r²SCAN fit to collinear orders' energies, with a classical Monte Carlo", "program": "The DFT code and UppASD 6.0.2", "known_error": "Our tests had too few crystals with such spins to give its error."}, "notes": ["These values belong to the calculated collinear order, which may well not be the real one, and another order would have others.", "The couplings are from the energies of collinear orders, with the relaxed crystal held. 8 runs were made, in cells of up to 64 atoms. The k-meshes have 32 to 64 points. The order's distortion, which is averaged out of the structure, is left out of these runs too. It lowers the calculated order, so the model can understate that order's stability and its ordering temperature.", "The Curie–Weiss temperature is much rougher than an ordering temperature, and can have the wrong sign where couplings compete.", "With the same couplings, quantum spins S would have mean-field and Curie–Weiss temperatures (S + 1)/S times as large as these classical ones.", "The remaining notes are on the crystal's structure and ground state.", "A partly filled 5f shell has several states in r²SCAN, and a calculation can end in one that is up to 0.1 eV per atom above the lowest, with another gap and another ranking of the magnetic orders.", "r²SCAN puts the filled 5f levels of plutonium too high and the empty ones too low, so the real gap may be much wider than r²SCAN's.", "With spin–orbit coupling a gap in r²SCAN is usually too narrow, so it needn't be nearer the real one than the gap without.", "r²SCAN can choose the wrong magnetic order, or give one to a crystal that really has none."], "caution": "Some of these results are doubtful; see the notes after them.", "values": {"neel_temperature_K": null}, "structure": {"cell": {"a": 11.292}, "sites": [["Pu", "8b", 0, 0, 0], ["B", "24c", 0.25, 0, 0], ["H", "96i", 0, 0.0902, 0.1894]], "relaxed_in": "r²SCAN", "starting_structure": "a guess, made by putting other elements into another crystal's structure, and relaxing or resizing it with learned potentials"}, "ground_state": {"method": "r²SCAN", "program": "dft", "energy_above_hull_meV_per_atom": 0, "magnetic_order": "antiferromagnetic"}, "notes_on_the_results": {"notes": ["The fit is too poor for any of the figures below to be given as a value. Such a misfit comes from couplings of more than two spins, from orbitals that are filled differently in different orders, or from longer couplings than could be fitted.", "They are fitted to E = −Σ J e·e over pairs of unit vectors, so a positive J favours parallel spins. There are 2 couplings, out to 8.0 Å, which take in those of longer bonds. The fit misses the energies by 5.7 meV per spin, where those energies span 36 meV per spin. The spins are Pu 5.0 μB, by the orders' net moments. Spin–orbit coupling is left out, and the functional describes the f moments of Pu badly, so what follows may be far from the truth.", "The chief couplings in meV, each with the first atom's number of such neighbours and how their spins lie: Pu–Pu +5.12 (6 at 5.65 Å, 67% opposed), −1.90 (12 at 7.98 Å, 67% opposed).", "All of one atom's couplings add up to: Pu −2.64 meV. In such a sum each counts as positive where it favours this order. In the model, parallel spins lie 5.3 meV per spin below this order, with the structure held.", "Cooled in UppASD, the model ends in another collinear order, 10 meV per spin below this order. In that state the Pu–Pu pairs at 5.65 Å that are opposed in this order have a mean cosine of 0.00, and the Pu–Pu pairs at 7.98 Å that are opposed in this order have a mean cosine of 0.00. The gain is under twice what the fit misses its own energies by, so it doesn't show which state is really lower.", "In a classical Monte Carlo (UppASD) the cooled state orders at 36 K, against 69 K in mean field. That state isn't the collinear order that was calculated. The Curie–Weiss temperature is +31 K for these classical spins.", "The remaining notes are on the crystal's structure and ground state.", "The ground state's moments on plutonium are the spins alone, without the orbital moments that spin–orbit coupling brings. The real moments on plutonium, and their order, may be quite different, or they may vanish.", "In its magnetic order, a distortion shifts atoms by up to 0.03 Å, which is averaged out in the structure that is given."]}, "run_times": {"this_property": ["r²SCAN single point, 6 runs (64 atoms, spin-polarised): from 10 s to 1.9 min (both of those: 36 k-points) on 16 vCPUs, summing to 4.3 min.", "r²SCAN single point, 2 runs (32 atoms, 4×4×4 k-mesh, spin-polarised): 11 to 14 s each on 4 vCPUs (AMD EPYC).", "UppASD, classical Heisenberg Monte Carlo temperature scan with the model's ground state (4 spins and 36 couplings per cell, supercells of some thousands of spins): 28 s on 16 vCPUs (AMD EPYC).", "Together these used 78 vCPU-minutes."]}}